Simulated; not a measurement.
{"series": "Wet etching by water, helped by NH₃, with 3 further water molecules: Si–OSiH₃, with OSiH₃ or CH₃ on the centre", "what_changes": "the number of CH₃ groups on the centre", "about": "These values are gathered from the members' own records, and the series may have further members that aren't given here. A pair of members is compared in the methods that have both. The methods disagree on it if two put it in opposite orders, each by more than any stated margin, and it's otherwise too close to tell if one is within that margin. Signs are counted likewise. A percentage is null where the mean size is within the margin. Agreement between methods doesn't show that they're right.", "quantities": [{"quantity": "the free-energy barrier at 25 °C, in kJ/mol, as the largest rise from the separate reactants, their complex or an intermediate", "methods_and_checks": ["Each cluster is a free molecule, whose name gives the bond that breaks after a dash, or as atoms 1 and 2 of its SMILES, and one step's rate isn't a film's etch rate. The functionals' values are def2-TZVPD single points by PySCF 2.15.1, in SMD water unless another continuum is named, on B3LYP-D4's structures, which a learned potential proposed, and with B3LYP-D4's vibrations. Any CCSD(T) is Psi4 1.11's DLPNO, with MP2's correction to the basis limit and ωB97M-V's solvation. The separate reactants are the cluster alone, and the etchant with its waters, each at 1 mol/L but for water, which is pure. Every method's barrier is along the path whose top is the lowest found by ωB97M-V, though it may start from a minimum beside that path, and every method's highest free energy is on that same path, which needn't be the lowest by the other methods. These calculations missed their check against measurements. ωB97M-V's barriers are 13 kJ/mol (17%) off on average for molecules in water, and order 49 of 53 clearly different pairs rightly, but its differences are about as far off as the measured ones are large. Against films' etch rates it's 27 kJ/mol (30%) off for Si, Ge and their compounds, and 44 (54%) too low for metals' oxides. It orders only 24 of 35 clear pairs of films rightly, and wrongly makes nitride faster than silica in dilute HF, and Ge slower than Si in H₂O₂.", "Water's own path also runs in such a bath, so a barrier above water's doesn't mean that this etchant slows the step."], "members": [{"member": "Si(OSiH₃)₃–OSiH₃", "note": "Associative.", "ωB97M-V": 69.4, "PBE0-D3(BJ)": 71.7, "r²SCAN-D4": 67.5, "LC-ωPBE-D3(BJ)": 67.8, "ωB97M-V in C-PCM": 76.3}, {"member": "Si(OSiH₃)₂(CH₃)–OSiH₃", "note": "Associative.", "ωB97M-V": 75.0, "PBE0-D3(BJ)": 75.1, "r²SCAN-D4": 66.9, "LC-ωPBE-D3(BJ)": 76.7, "ωB97M-V in C-PCM": 80.5}, {"member": "Si(OSiH₃)(CH₃)₂–OSiH₃", "note": "Associative.", "ωB97M-V": 87.5, "PBE0-D3(BJ)": 86.8, "r²SCAN-D4": 81.1, "LC-ωPBE-D3(BJ)": 89.1, "ωB97M-V in C-PCM": 92.4}, {"member": "Si(CH₃)₃–OSiH₃", "note": "Direct.", "ωB97M-V": 93.4, "PBE0-D3(BJ)": 96.6, "r²SCAN-D4": 88.1, "LC-ωPBE-D3(BJ)": 93.9, "ωB97M-V in C-PCM": 102.6}], "agreement": {"margin": 4.0, "all methods": {"on_each_member's_sign": {"agree": 4, "disagree": 0}, "on_each_pair's_order": {"agree": 5, "disagree": 0, "too_close_to_tell": 1}}, "PBE0-D3(BJ) against ωB97M-V": {"on_each_member's_sign": {"agree": 4, "disagree": 0}, "on_each_pair's_order": {"agree": 5, "disagree": 0, "too_close_to_tell": 1}, "mean_difference": 1.22, "mean_absolute_difference_as_percent_of_the_mean_size": 1.9, "mean_absolute_difference_in_changes_between_members_as_percent_of_their_mean_size": 16.4}, "r²SCAN-D4 against ωB97M-V": {"on_each_member's_sign": {"agree": 4, "disagree": 0}, "on_each_pair's_order": {"agree": 5, "disagree": 0, "too_close_to_tell": 1}, "mean_difference": -5.43, "mean_absolute_difference_as_percent_of_the_mean_size": 6.7, "mean_absolute_difference_in_changes_between_members_as_percent_of_their_mean_size": 23.3}, "LC-ωPBE-D3(BJ) against ωB97M-V": {"on_each_member's_sign": {"agree": 4, "disagree": 0}, "on_each_pair's_order": {"agree": 6, "disagree": 0}, "mean_difference": 0.55, "mean_absolute_difference_as_percent_of_the_mean_size": 1.7, "mean_absolute_difference_in_changes_between_members_as_percent_of_their_mean_size": 13.0}, "ωB97M-V in C-PCM against ωB97M-V": {"on_each_member's_sign": {"agree": 4, "disagree": 0}, "on_each_pair's_order": {"agree": 6, "disagree": 0}, "mean_difference": 6.62, "mean_absolute_difference_as_percent_of_the_mean_size": 8.1, "mean_absolute_difference_in_changes_between_members_as_percent_of_their_mean_size": 16.9}}}, {"quantity": "the path's highest free energy above the separate reactants at 25 °C, in kJ/mol", "methods_and_checks": ["Each cluster is a free molecule, whose name gives the bond that breaks after a dash, or as atoms 1 and 2 of its SMILES, and one step's rate isn't a film's etch rate. The functionals' values are def2-TZVPD single points by PySCF 2.15.1, in SMD water unless another continuum is named, on B3LYP-D4's structures, which a learned potential proposed, and with B3LYP-D4's vibrations. Any CCSD(T) is Psi4 1.11's DLPNO, with MP2's correction to the basis limit and ωB97M-V's solvation. The separate reactants are the cluster alone, and the etchant with its waters, each at 1 mol/L but for water, which is pure. Every method's barrier is along the path whose top is the lowest found by ωB97M-V, though it may start from a minimum beside that path, and every method's highest free energy is on that same path, which needn't be the lowest by the other methods. These calculations missed their check against measurements. ωB97M-V's barriers are 13 kJ/mol (17%) off on average for molecules in water, and order 49 of 53 clearly different pairs rightly, but its differences are about as far off as the measured ones are large. Against films' etch rates it's 27 kJ/mol (30%) off for Si, Ge and their compounds, and 44 (54%) too low for metals' oxides. It orders only 24 of 35 clear pairs of films rightly, and wrongly makes nitride faster than silica in dilute HF, and Ge slower than Si in H₂O₂.", "Water's own path also runs in such a bath, so a barrier above water's doesn't mean that this etchant slows the step."], "members": [{"member": "Si(OSiH₃)₃–OSiH₃", "ωB97M-V": 69.4, "PBE0-D3(BJ)": 71.7, "r²SCAN-D4": 67.5, "LC-ωPBE-D3(BJ)": 67.8, "ωB97M-V in C-PCM": 76.3}, {"member": "Si(OSiH₃)₂(CH₃)–OSiH₃", "ωB97M-V": 75.0, "PBE0-D3(BJ)": 75.1, "r²SCAN-D4": 66.9, "LC-ωPBE-D3(BJ)": 76.7, "ωB97M-V in C-PCM": 80.5}, {"member": "Si(OSiH₃)(CH₃)₂–OSiH₃", "ωB97M-V": 87.5, "PBE0-D3(BJ)": 86.8, "r²SCAN-D4": 81.1, "LC-ωPBE-D3(BJ)": 89.1, "ωB97M-V in C-PCM": 92.4}, {"member": "Si(CH₃)₃–OSiH₃", "ωB97M-V": 93.4, "PBE0-D3(BJ)": 96.6, "r²SCAN-D4": 88.1, "LC-ωPBE-D3(BJ)": 93.9, "ωB97M-V in C-PCM": 102.6}], "agreement": {"margin": 4.0, "all methods": {"on_each_member's_sign": {"agree": 4, "disagree": 0}, "on_each_pair's_order": {"agree": 5, "disagree": 0, "too_close_to_tell": 1}}, "PBE0-D3(BJ) against ωB97M-V": {"on_each_member's_sign": {"agree": 4, "disagree": 0}, "on_each_pair's_order": {"agree": 5, "disagree": 0, "too_close_to_tell": 1}, "mean_difference": 1.22, "mean_absolute_difference_as_percent_of_the_mean_size": 1.9, "mean_absolute_difference_in_changes_between_members_as_percent_of_their_mean_size": 16.4}, "r²SCAN-D4 against ωB97M-V": {"on_each_member's_sign": {"agree": 4, "disagree": 0}, "on_each_pair's_order": {"agree": 5, "disagree": 0, "too_close_to_tell": 1}, "mean_difference": -5.43, "mean_absolute_difference_as_percent_of_the_mean_size": 6.7, "mean_absolute_difference_in_changes_between_members_as_percent_of_their_mean_size": 23.3}, "LC-ωPBE-D3(BJ) against ωB97M-V": {"on_each_member's_sign": {"agree": 4, "disagree": 0}, "on_each_pair's_order": {"agree": 6, "disagree": 0}, "mean_difference": 0.55, "mean_absolute_difference_as_percent_of_the_mean_size": 1.7, "mean_absolute_difference_in_changes_between_members_as_percent_of_their_mean_size": 13.0}, "ωB97M-V in C-PCM against ωB97M-V": {"on_each_member's_sign": {"agree": 4, "disagree": 0}, "on_each_pair's_order": {"agree": 6, "disagree": 0}, "mean_difference": 6.62, "mean_absolute_difference_as_percent_of_the_mean_size": 8.1, "mean_absolute_difference_in_changes_between_members_as_percent_of_their_mean_size": 16.9}}}]}